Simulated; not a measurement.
{"formula": "Li3CmI6", "space_group": "C2", "property": "magnetic ground state among collinear orders", "method": {"name": "r²SCAN+rVV10", "program": "dft", "known_error": "On compounds of Ce, Yb and the actinides in our tests, it told rightly whether a magnet has a net moment or is an antiferromagnet in 29 of 41, and gave moments to 30 of 43 that have no magnetic order."}, "notes": ["The moments are spins alone, and a site's is that within a sphere whose radius is about 0.4 of its atom's shortest bond.", "The values with spin–orbit coupling rest on a further run, with no atom moved and the spins started along c. All the others leave it out.", "Nearly all the compounds of Cm from which the hull is built are copies of like elements' compounds, so a missing competing phase is likelier than usual.", "The gap of a halide in r²SCAN+rVV10 is typically 25 to 35% too narrow, by our tests.", "With spin–orbit coupling a gap in r²SCAN+rVV10 is usually too narrow, so it needn't be nearer the real one than the gap without."], "caution": "Some of these results are doubtful; see the notes after them.", "structure": {"cell": {"a": 7.424, "b": 12.885, "c": 7.408, "beta": 109.48}, "sites": [["Li", "2a", 0, 0, 0], ["Li", "2a", 0, 0.3424, 0], ["Li", "2b", 0, 0.8306, 0.5], ["Cm", "2a", 0, 0.6732, 0], ["I", "4c", 0.2469, 0.8439, 0.2557], ["I", "4c", 0.2416, 0.1777, 0.2492], ["I", "4c", 0.2545, 0.5023, 0.2452]], "relaxed_in": "r²SCAN+rVV10", "starting_structure": "a guess, made by putting other elements into another crystal's structure, with its cell estimated from like compounds, by learned potentials and a fit to DFT's volumes"}, "values": {"magnetic_order": "ferromagnetic", "kind_of_order_is_decided_in_this_method": false, "net_moment_μB_per_formula_unit": 7.0, "magnetisation_T": 0.24, "site_moments_μB": {"Cm": 6.82}, "with_spin_orbit": {"sizes_of_spin_moments_μB": {"Cm": 6.66}, "net_spin_moment_μB_per_formula_unit": 6.84}, "without_it_on_the_same_k_points": {"sizes_of_spin_moments_μB": {"Cm": 6.82}, "net_spin_moment_μB_per_formula_unit": 7.0}, "list_of_orders": [{"order": "spins opposed in none of the Cm–Cm pairs at 7.41 Å and 2/3 at 7.43 Å", "energy_meV_per_magnetic_atom": -0.3}, {"order": "spins opposed in all of the Cm–Cm pairs at 7.41 Å and 2/3 at 7.43 Å", "energy_meV_per_magnetic_atom": -0.2}, {"order": "spins opposed in all of the Cm–Cm pairs at 7.41 Å and none at 7.43 Å", "energy_meV_per_magnetic_atom": -0.1}, {"order": "parallel spins", "energy_meV_per_magnetic_atom": 0}]}, "ground_state": {"method": "r²SCAN+rVV10", "program": "dft", "energy_above_hull_meV_per_atom": 7}, "notes_on_the_results": {"notes": ["By their coarse meshes of k-points, the list's energies can be several meV off.", "The magnetic order is undecided, since the lowest states are too close to rank with confidence. One of them has opposed spins and no net moment, and the values are for another. The spins lie 7.4 Å or more apart and hardly couple, so they would be paramagnetic at all but the lowest temperatures.", "No state is clearly lower than this one, of those found from six collinear starts. The list's distances and energies, per Cm, are from rougher runs with fewer k-points, on the structure relaxed from parallel spins. With the full k-points, and relaxed only where that promised a gain, the best other state lies 0.1 meV per Cm lower. That is so slight that parallel spins are shown by convention. The gap depends on the order: in r²SCAN+rVV10 and on the same k-points, another state, with opposed spins and no net moment, has a gap that is 0.09 eV wider."]}}